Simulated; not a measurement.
{"property": "local vibrational modes of a defect", "host": "4H-SiC", "formula": "SiC", "defect": "O on a site of C paired with Ti on a site of Si", "symbol": "O_C–Ti_Si", "charge": "-1", "space_group_of_the_host": "P6_3mc", "series": ["Local modes of O on a site of C paired with another defect, in 4H-SiC", "Local modes of O_C–Ti_Si in 4H-SiC, by charge", "Local modes of O_C–Ti_Si(-1) across hosts"], "method": "Every value is calculated by DFT, and not measured, in the plane-wave PAW program VASP 6.6.1, and is in the meta-GGA r²SCAN unless it's under another method's name. The cell has 96 sites, on the lattice of r²SCAN in our DFT code, with one mean-value k-point, a cutoff of 500 eV and the PAW files C_GW_new, O_GW_new, Si and Ti_sv_GW. Its charge has a uniform background, and its forces no correction for that. Each run began with a rough one in PBEsol, from neutral atoms, whose mismatch in charge can set off a BRMIX warning there. The form and spin that it starts from were the lowest at this charge in HSE06, in a search of many sites, shapes and spins in our DFT code, on an earlier build, in which this charge is stable for some Fermi levels. That leaves out states whose carrier spreads into the host's bands. Such a search misses a lower form in about 4% of cases. r²SCAN relaxed that start, and moved the light atom (O#1) by ±0.02 Å along three axes. The other force constants began as the perfect supercell's in r²SCAN, with guessed springs for new bonds. Those that a local mode needs were then calculated, by further moves along it, until at least 95% of it lay along calculated moves. That analysis is by our own code. To compare methods, the screened hybrid HSE06 and the GGAs PBEsol and RPBE were each set to relax the defect in that cell, and to move it there along the highest of those modes, up to three (only the highest of a degenerate set), allowing for a small change in their shape. All keep that one lattice. Each method's own would change its values. There is no dispersion term, spin–orbit coupling, temperature or zero-point expansion of the lattice.", "lab_check": "For modes of heavier atoms, r²SCAN passed a check against 45 measured lines in semiconductors, with none in an oxide. It found no mode for one. Its harmonic values of the rest were 2.0% off on average and 9% at worst, and its changes between defects in one host were 8% off, with the right sign in 269 of the 270 that were over 3%. HSE06 was about 2% off, and PBEsol and RPBE 3 to 4% too low. Over both H and heavier atoms, 45 isotope shifts were 4.6% off. Most of the measured lines were read in abstracts, reviews and tables, and no mode in a gap of the host's bands was among them.", "known_error": "In 95 defects in oxides, nitrides and other crystals with wide gaps, a cell of about twice this size changed local modes by 0.5% on average and 2.6% at most, but for one that relaxed otherwise. A 2×2×2 k-mesh changed those of about 120 defects by 0.2% on average and 3% at most. Harder PAW files at 950 eV changed 115 defects' modes by 0.5% on average and 7% at most. Moving every atom changed three defects' by at most 0.2%. A mode near a band's edge can count as local in one cell and not in another, and one can be missed if it's weakly localised, above all in a gap, or if it lies mostly on a displaced neighbour. Under 1,000 cm⁻¹ HSE06's values, which come from its forces, are now and then rough. ", "definitions": "A local mode here lies outside the perfect crystal's phonon bands (over 1% above their top, or in a gap and 2.5% clear of them), and has at least 30% of its kinetic energy on the light atoms and their neighbours. The defect's other atoms may have modes of their own, which are given apart, and only where they were calculated and lie over 2% above the bands. The point group is that of the atoms within about 3 Å of the defect, to 0.05 Å. Modes that it makes degenerate are given as one, at their mean, since the cell's shape and its k-points can split them, and can lower the point group too. Wavenumbers are harmonic unless they're called anharmonic, and are for each element's commonest isotope. Whether a mode shows in infrared absorption or Raman scattering isn't calculated. A light atom's force constants and own wavenumbers are with every other atom held, along its three principal axes, and aren't lines of a spectrum. Its quartiles are those of the wavenumbers among which its kinetic energy along that axis is shared once all atoms move. Inside the host's bands these are rough, since they rest mostly on the perfect crystal's force constants, and are no sharp lines. A small v is a vacancy.", "structure_in_r²SCAN": {"shape": "One O lies 0.74 Å from a 4-fold site of C, with 2 Si at 1.69 Å and 1 Ti at 2.05 Å. One Ti lies 0.50 Å from a 4-fold site of Si, with 1 O at 2.05 Å, 4 C at 2.06 to 2.82 Å and 1 Si at 2.57 Å. Those two atoms are 2.05 Å apart.", "point_group": "Cs", "atoms_Å": {"O#1": "0.000 0.000 0.000", "Si#2": "1.262 -1.101 0.189", "Si#3": "-0.323 1.645 0.188", "Ti#4": "-1.740 -1.013 -0.374", "C#5": "-1.910 -1.100 1.943"}, "largest_force_left_eV/Å": 0.009}, "electrons_in_r²SCAN": {"net_spin_μB": 1, "moments_in_the_atoms'_spheres_μB": {"Ti#4": 0.62}, "least_gap_within_one_spin_at_the_k_point_eV": 0.8, "energies_of_other_net_spins_above_it_unrelaxed_eV": {"3 μB": 1.1}}, "top_of_the_host's_phonon_bands_in_r²SCAN": "956 cm⁻¹, from the force constants of a perfect cell of 160 sites. Those lack the long-range field of the longest longitudinal optical waves, which may lie higher, or in a gap. Without that field a gap among the optical bands can also close, and a mode in it then isn't listed.", "local_modes": [{"r²SCAN_wavenumber_cm⁻¹": 645, "degeneracy": 1, "lies": "in the gap between the host's phonon bands, from 627 to 740 cm⁻¹", "shares_of_its_kinetic_energy": {"C#5": 0.25, "O#1": 0.2, "Si#3": 0.08, "Si#2": 0.07}, "moves_for_a_longest_of_1": {"O#1": "0.62 0.36 0.27", "Si#2": "-0.32 0.15 -0.05", "Si#3": "-0.04 -0.36 -0.04", "Ti#4": "-0.08 -0.05 -0.06", "C#5": "-0.04 -0.05 1.00"}, "changes_of_bonds_with_those_moves": {"O#1–Si#2": -0.6, "O#1–Si#3": -0.61, "O#1–Ti#4": 0.87}, "isotopes_in_r²SCAN": [{"change": "¹⁸O in place of ¹⁶O at O#1", "no_value": "It then mixes with other modes, or no longer counts as local."}, {"change": "¹³C in place of ¹²C at C#5", "no_value": "It then mixes with other modes, or no longer counts as local."}], "by_method_cm⁻¹": {"r²SCAN": 645, "HSE06": 649, "PBEsol": 625, "RPBE": 631}, "methods'_range_as_%_of_their_mean": 3.7}], "light_atoms_in_r²SCAN": [{"atom": "O#1", "neighbours_Å": {"Si#2": 1.686, "Si#3": 1.687, "Ti#4": 2.048}, "principal_axes": [{"axis": "-0.50 0.86 0.00", "force_constant_eV/Å²": 34.2, "own_wavenumber_cm⁻¹": 763, "quartiles_cm⁻¹": [740, 850, 880]}, {"axis": "0.79 0.46 0.40", "force_constant_eV/Å²": 18.7, "own_wavenumber_cm⁻¹": 564, "quartiles_cm⁻¹": [480, 580, 640]}, {"axis": "-0.35 -0.20 0.92", "force_constant_eV/Å²": 6.18, "own_wavenumber_cm⁻¹": 324, "quartiles_cm⁻¹": [230, 280, 350]}]}], "bonds_by_method_Å": {"mean from O#1 to Si#2 and Si#3": {"r²SCAN": 1.686, "HSE06": 1.686, "PBEsol": 1.699, "RPBE": 1.7}}, "host_crystal": {"primitive_cell_Å": ["3.0779 0.0000 0.0000", "-1.5390 2.6655 0.0000", "0.0000 0.0000 10.0772"], "supercell_matrices": {"96 sites": [[4, 2, 0], [-2, 2, 0], [1, 2, 1]]}}, "run_times": ["r²SCAN relaxation, force constants and local modes, in VASP, in the small cell (96 atoms): 3,173 s on 16 vCPUs (Intel Xeon).", "HSE06 relaxation and displacements, in VASP, in the small cell (96 atoms): 4,547 s on 32 vCPUs (AMD EPYC).", "PBEsol relaxation and displacements, in VASP, in the small cell (96 atoms): 720 s on 16 vCPUs (AMD EPYC).", "RPBE relaxation and displacements, in VASP, in the small cell (96 atoms): 709 s on 16 vCPUs (Intel Xeon).", "r²SCAN single point at another spin, in VASP, in the small cell (96 atoms): 172 s on 16 vCPUs (AMD EPYC)."]}